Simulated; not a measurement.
{"formula": "Fr4Ca3H10", "space_group": "I4/mmm", "property": "effective masses", "method": {"name": "r²SCAN without spin–orbit coupling or phonons, as the bare bands' conductivity masses, averaged over each edge's carriers at 300 K", "program": "The DFT code and BoltzTraP2 26.3.1", "known_error": "In our tests against HSE06 with spin–orbit coupling, r²SCAN's mean masses were 8% off for the electrons of 12 semiconductors and 13% off for the holes of nine, which were mostly too light."}, "notes": ["A carrier's mass is the harmonic mean over directions.", "The distance to the next band is the least at one k-point, among the states within 0.1 eV of the edge.", "Spin–orbit coupling on its heavy atoms can change the masses markedly.", "Values are capped at 50 mₑ. A heavier mass is only rough, and the interpolation's noise can make it far too light.", "Coordinates of k are in the reciprocal axes of the conventional cell.", "The remaining notes are on the crystal's structure and ground state.", "Nearly all the compounds of Fr from which the hull is built are copies of like elements' compounds, so a missing competing phase is likelier than usual.", "The gap in r²SCAN is typically 20 to 30% too narrow, by our tests."], "structure": {"cell": {"a": 4.639, "c": 34.432}, "sites": [["Fr", "4e", 0, 0, 0.2962], ["Fr", "4e", 0, 0, 0.4324], ["Ca", "2a", 0, 0, 0], ["Ca", "4e", 0, 0, 0.1352], ["H", "4c", 0, 0.5, 0], ["H", "4e", 0, 0, 0.0674], ["H", "4e", 0, 0, 0.2015], ["H", "8g", 0, 0.5, 0.1358]], "relaxed_in": "r²SCAN", "starting_structure": "a guess, made by putting other elements into another crystal's structure, with its cell estimated from like compounds, by learned potentials and a fit to DFT's volumes"}, "values": {"electron_mass_mₑ": 0.62, "electron_masses_by_direction_mₑ": {"in the ab plane": 0.41, "along c": "over 50"}, "electron_density_of_states_mass_mₑ": 1.6, "effective_density_of_conduction_states_at_300_K_per_cm3": 5.1e+19, "conduction_bottom_at": "zone-boundary point k = (0.5, 0, 0.5)", "distance_to_the_next_conduction_band_eV": 0.29, "hole_mass_mₑ": 1.4, "hole_masses_by_direction_mₑ": {"in the ab plane": 0.98, "along c": 15}, "hole_density_of_states_mass_mₑ": 3.0, "effective_density_of_valence_states_at_300_K_per_cm3": 1.3e+20, "valence_top_at": "zone-boundary point k = (0.5, 0, 0.5)", "distance_to_the_next_valence_band_eV": 0.0}, "ground_state": {"method": "r²SCAN", "program": "dft", "energy_above_hull_meV_per_atom": 7, "magnetic_order": "none"}, "notes_on_the_results": {"notes": ["Electrons, whose edge lies at the zone-boundary point k = (0.5, 0, 0.5): 0.41 mₑ in the ab plane and 240 along c, with a harmonic mean of 0.62. Their density-of-states mass, with all bands and valleys, is 1.60 mₑ. At the edge's own wavevector, the next band lies 0.35 eV higher. Among the states within 0.1 eV of the edge, that vertical distance falls to about 0.29 eV."]}, "run_times": {"this_property": ["r²SCAN single point with band energies, 2 runs (17 atoms, 25 k-points): 10 s (bands at 1 k-point) and 24 s (bands at 30 k-points) on 4 vCPUs (Intel Xeon).", "r²SCAN single point with band energies, 4 runs (17 atoms, 25 k-points): from 11 s (bands at 95 k-points) to 52 s (bands at 320 k-points) on 16 vCPUs (Intel Xeon), summing to 1.8 min.", "BoltzTraP2, band interpolation and Boltzmann transport (17 atoms, 5 bands, 174 irreducible k-points): 5 s on 4 vCPUs (AMD EPYC).", "Together these used 32 vCPU-minutes."]}}